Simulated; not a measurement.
{"reaction": "HfCp2Cl2 + cyclo[NHSiH2NHSiH2] → Hf(NHSiH2NHSiH2Cl)Cp2Cl", "site": "cyclo[NHSiH2NHSiH2] stands for a silazane ring of two Si. The surface is silicon nitride.", "what": "Exchange, which opens the ring. It breaks Hf–Cl and Si–N, and makes Hf–N and Si–Cl.", "abbreviations": {"Cp": "cyclopentadienyl, C5H5"}, "about": "In area-selective deposition, unwanted growth often starts at a few sites or flaws of the surface that should stay bare. This is one first reaction at such a site, of a precursor, a fragment of one, an inhibitor, a co-reactant or a by-product. The second reactant is a small molecule that stands for one site of a surface, and its other groups only cap the bonds that would go on into the solid. It's free in the gas, so it lacks the solid's stiffness, crowding and neighbouring sites, and a cap that bends round and binds can set a value or a trend. Each molecule is taken as a monomer, though some dimerise, as many of Al's do. The entropies and rates are those of two free molecules, so they don't give a chance of sticking to a surface. The reaction was listed by rule, so the same pair may react faster in another way, and its molecules may never have been made. A complex may be held by a cap, and needn't be the lowest. Formulas show which atoms were joined at the start, and no multiple bonds.", "method": {"program": "PySCF 2.15.1, in Gaussian basis sets with density fitting. Elements beyond Kr have scalar-relativistic core potentials, and lighter ones no relativity.", "search": "The learned potential OrbMol-v2 searched each molecule's shapes, conformers and spins. It sought the path from random guesses with the bonds half made, and by drawing the free molecules together, and followed each saddle down on both sides. Isomers of one complex are taken to interconvert freely.", "structures": "The lowest few forms of each molecule and the lowest path's saddles were relaxed in ωB97X-D3(BJ), in def2-TZVP with def2-SVP on C and H. So were that path's intermediates, and the reactants' complex and the deepest one where the potential binds them by over 34 kJ/mol, in one whole spin. That functional also gave the harmonic vibrations (by finite differences), the dipoles, the Mayer bond orders and the Hirshfeld charges, whose free atoms are spherical, spin-restricted Hartree–Fock ones.", "energies": "Single points on those structures in def2-TZVPD, with no counterpoise correction. ωB97M-V is the main method, and each molecule has the spin that is lowest in it. Open shells are unrestricted, and so is a singlet saddle, pair's complex or molecule with a partly filled d shell, where ωB97X-D3(BJ) finds that lower. Those states were tested for stability only in that functional, from which the others start. The d⁰ molecules of Cr, Ru and Os were tested too, unless a doubt says otherwise, but are taken as open shells only where all four functionals prefer that by 8 kJ/mol or more, since exact exchange favours it. Other singlet molecules are restricted and untested. r²SCAN has no exact exchange, and usually puts barriers too low. Spin–orbit coupling is left out, but for the levels of free O, OH and halogen atoms, which are from separate first-order PBE0 runs in our DFT code.", "thermal_terms": "Ideal gases at 1 bar, of rigid rotors with unscaled harmonic vibrations, each in one conformer. The entropy of modes under about 100 cm⁻¹ is damped by Grimme's formula. All the methods share these terms.", "rates": "Transition-state theory from the free reactants over each saddle, with Eckart's tunnelling. That is in series with their meeting, as hard spheres 5 Å across, and with the products' parting, by detailed balance with such a meeting (or for a single product, with its falling apart at kT/h). They're forward rates, in the limit of high pressure, with any complex in a steady state. An error of 10 kJ/mol changes one eightfold at 300 °C. The shared entropies' error can be tenfold too, and isn't in the spread."}, "known_errors": ["Against measurements on small molecules, ωB97M-V missed three of our five marks. Its reaction enthalpies are off by 7 kJ/mol on average (8%) in 27 cases with no transition metal, which passed, and by 20 (24%) in 14 with one, which missed. Its 16 rates of abstraction are off threefold on average, which passed. Its 12 other rates are off twentyfold, and their changes between like cases by 106%, which missed. The worst are its only two of transition metals: Ti(NMe2)4 with NH3 is ten million times too slow, for no known reason, and Fe(CO)4 with H2, which changes spin, 20,000 times too fast. Its 20 activation energies are off by 7 kJ/mol (42%), which missed. In that order CCSD(T), which lacks that Ti case, is off by 6%, 16%, elevenfold, eightfold and 21%. Four more cases have no calculated rate. Nearly all the rates are of silanes and germanes, and none is of Mo, W, Ru, Rh or Ir, nor of an exchange between centres, a silylation, an addition to an oxo or a transfer of O.", "In 47 random cases with a rate, most of them small, a separate search from other random starts gave one over ten times higher in 1 (2%), by 300,000 times, and over ten times lower in 2.", "DFT refines only the potential's lowest saddle for a stage, unless that fails. ", "No site's model was checked against a measurement on a surface. So a small difference between two sites may be chance."], "molecules": {"HfCp2Cl2": {"spin": "singlet", "reacting_bonds": ["Hf–Cl 2.41 Å, order 1.03"], "charges_e": ["Hf +0.51"], "dipole_D": 4.73, "symmetry_number": 2}, "cyclo[NHSiH2NHSiH2]": {"spin": "singlet", "reacting_bonds": ["Si–N 1.73 Å, order 1.05"], "charges_e": ["Si +0.42"], "dipole_D": 0.0, "symmetry_number": 4}, "Hf(NHSiH2NHSiH2Cl)Cp2Cl": {"spin": "singlet", "reacting_bonds": ["Hf–N 2.09 Å, order 0.97", "Si–Cl 2.08 Å, order 1.06"], "charges_e": ["Hf +0.55", "Si +0.38"], "dipole_D": 2.43, "symmetry_number": 1}}, "the_parted_bond_in_the_product": "Hf–Cl 4.30 Å, order 0.03", "reaction_enthalpy_at_298_K_kJ_mol": {"ωB97M-V": -64.2, "PW6B95-D3(BJ)": -60.7, "PBE0-D3(BJ)": -63.1, "r²SCAN-D4": -62.2, "range": "3.5 kJ/mol, 6% of their mean size", "signs": "agree"}, "of_which_zero_point_kJ_mol": 6.3, "reaction_entropy_at_298_K_J_mol_K": -175.0, "ωB97M-V_reaction_free_energy_at_1_bar_kJ_mol": {"100 °C": 2.1, "200 °C": 21.0, "300 °C": 39.9, "400 °C": 58.7}, "paths": [{"whole_spin": "singlet", "tries": 208, "path": "The lowest found. A lower one may exist.", "stages": [{"saddle_between": "the reactants' complex and the product, by descents on the potential, whose saddle is like this one", "imaginary_mode_cm-1": "63i", "enthalpy_over_the_free_reactants_at_298_K_kJ_mol": {"ωB97M-V": 10.2, "PW6B95-D3(BJ)": 3.0, "PBE0-D3(BJ)": 8.7, "r²SCAN-D4": 16.9, "range": "13.9 kJ/mol, 143% of their mean size", "signs": "agree"}, "of_which_zero_point_kJ_mol": 10.1, "entropy_at_298_K_J_mol_K": -208.0, "parting": ["Hf–Cl 2.72 Å, order 0.56", "Si–N 1.91 Å, order 0.74"], "forming": ["Hf–N 2.25 Å, order 0.55", "Si–Cl 2.34 Å, order 0.61"], "charge_on_the_first_reactants_atoms_e": 0.13, "structure_Å": "Hf 0.00 0.00 0.00; C -1.71 -0.12 -1.80; H -2.73 -0.36 -1.51; C -1.16 1.19 -1.89; H -1.68 2.11 -1.65; C 0.19 1.07 -2.29; H 0.91 1.88 -2.41; C 0.47 -0.32 -2.46; H 1.44 -0.74 -2.74; C -0.71 -1.04 -2.19; H -0.81 -2.12 -2.26; C -0.11 -1.01 2.30; H -0.15 -0.35 3.16; C 1.06 -1.53 1.69; H 2.08 -1.31 1.98; C 0.67 -2.32 0.58; H 1.35 -2.83 -0.11; C -0.75 -2.35 0.55; H -1.37 -2.90 -0.16; C -1.23 -1.54 1.59; H -2.27 -1.35 1.82; Cl -2.20 1.24 1.01; Cl 2.50 0.27 -0.27; N 0.43 2.80 3.22; H 0.35 3.03 4.19; Si -0.85 2.87 2.02; H -0.97 4.06 1.14; H -2.02 3.02 2.95; N 0.47 1.98 0.97; H 0.75 2.54 0.17; Si 1.67 2.12 2.26; H 2.79 3.01 1.87; H 2.23 0.86 2.81"}]}], "rates": {"°C": [100, 200, 300, 400], "log10_rate_constant_cm3_per_molecule_and_s": {"ωB97M-V": [-18.7, -18.3, -18.0, -17.7], "PW6B95-D3(BJ)": [-17.7, -17.5, -17.3, -17.2], "PBE0-D3(BJ)": [-18.5, -18.1, -17.8, -17.6], "r²SCAN-D4": [-19.7, -19.0, -18.6, -18.2], "range": [2.0, 1.5, 1.3, 1.0]}, "ωB97M-V_log10_chance_per_collision": [-9.2, -8.8, -8.5, -8.3], "ωB97M-V_limited_at_300_°C_by": "a saddle", "ωB97M-V_tunnelling_factor_at_the_highest_saddle": [1.0, 1.0, 1.0, 1.0]}, "doubts": ["Some of these results are doubtful; see the notes after them."], "notes_on_the_results": {"doubts": ["cyclo[NHSiH2NHSiH2] has an imaginary mode, of 164i cm⁻¹, which is counted as real. A lower structure may lie near."]}, "run_times": ["search over shapes, conformers and spins, with the learned potential OrbMol-v2, 2 runs (10 to 23 atoms): 28 to 182 s each on 4 vCPUs (AMD EPYC).", "ωB97X-D3(BJ) relaxations and vibrations, and single points in four functionals, in PySCF (23 atoms): 2,091 s on 16 vCPUs (AMD EPYC).", "ωB97X-D3(BJ) relaxations and vibrations, and single points in four functionals, in PySCF (10 atoms): 187 s on 8 vCPUs (AMD EPYC).", "search over shapes, conformers and spins, with the learned potential OrbMol-v2 (33 atoms): 332 s on 16 vCPUs (AMD EPYC).", "ωB97X-D3(BJ) relaxations and vibrations, and single points in four functionals, in PySCF (33 atoms): 7,755 s on 32 vCPUs (Intel Xeon).", "search for a reaction's path, with the learned potential OrbMol-v2, 2 runs (33 atoms): 2,273 to 2,449 s each on 16 vCPUs (AMD EPYC).", "ωB97X-D3(BJ) saddle search and vibrations, and single points in four functionals, in PySCF (33 atoms): 6,333 s on 32 vCPUs (Intel Xeon)."]}